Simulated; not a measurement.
{"property": "how strain changes a point defect's energies", "host": "zinc-blende BN", "formula": "BN", "defect": "Be on a site of B paired with C on a site of N", "symbol": "Be_B–C_N", "method": "Plane-wave PAW DFT, in a supercell of 256 sites with one k-point away from Γ, Gaussian smearing of 0.01 eV and no symmetry, at 0 K and without vibrations, dispersion or spin–orbit coupling. Each charge starts from its own lowest site, structure and spin, which a search of many sites, rebonded shapes and random moves had found in r²SCAN and HSE06, without strain and with an older build. HSE06 relaxed the atoms to 0.005 eV/Å without strain, and to 0.01 at each strain of the series. DD-r²SCAN and r²SCAN each moved the atoms again, without strain. Each method has its own lattice and elastic constants, and its cutoff's middle is 510 eV in HSE06, 570 eV in DD-r²SCAN and 570 eV in r²SCAN. DD-r²SCAN is a dielectric-dependent global hybrid on r²SCAN, whose 22.4% of exact exchange is the inverse of r²SCAN's optical permittivity. G₀W₀ gives only the slope of the host's gap, on r²SCAN's orbitals and lattice and among 6×6×6 k-points. Each relaxed cell was searched for lower electronic states, with an open shell's net spin held. A strained one starts from the unstrained structure and magnetic order, so another form may come lower under strain. Dipoles come from the stress less the perfect supercell's, averaged over the defect's own symmetry. Charged formation energies have Kumagai and Oba's correction, with r²SCAN's static permittivity and its slope in the strain. Their dipoles take the band edge's own slope, in place of the program's estimated offset.", "known_error": "Against measurements, and as a share of their mean size, HSE06 missed the volumes of 12 dopants in Si, Ge, GaAs and diamond by 20% on average, the pressure shifts of 16 levels in Si, Ge, GaAs and InP by 19%, and the traceless dipoles of 6 defects in Si and diamond by 26%, with every clear sign right. Most of those levels' shifts are largely the band's own. No other host was checked, and so no oxide or nitride.", "definitions": "Strain and stress are positive in tension. The conventional cell's a lies along x and its b in the plane of x and y, and tensors are listed as xx, yy, zz, yz, xz and xy. The elastic dipole is minus the formation energy's slope in the strain, with the atoms' chemical potentials fixed. The relaxation volume is that energy's slope in the pressure, where 1 Å³ is 6.24 meV/GPa. It's the crystal's change of volume at a fixed number of sites. An atom's listed neighbours are only its nearest, and may leave out bonds that are over about a tenth longer. A charged defect's values depend on where its electrons go, and have the Fermi level tied to the valence band's top unless they name the conduction band. Where a strain splits either edge, dipoles and slopes take its mean, while the series takes the highest valence state and the lowest conduction one. Under biaxial strain the crystal is a film on the named plane with a free face, and under uniaxial stress a bar along the named direction with free sides, both by linear elasticity. Slopes are for the printed orientation under each equivalent plane or direction. The series takes at each sign the one that lowers the energy most, as if the defect could turn. Each charge is oriented and turned by itself, so the difference of two charges' printed slopes needn't be a level's.", "notes": ["At the charge -2: In the search this pair lay above its separated parts at every Fermi level, so it isn't bound, and would last only while they can't move."], "host_crystal": {"space_group": "F-43m", "a_b_c_Å": {"HSE06": [3.596, 3.596, 3.596], "DD-r²SCAN": [3.592, 3.592, 3.592], "r²SCAN": [3.61, 3.61, 3.61]}, "volume_per_atom_Å3": {"HSE06": 5.81, "DD-r²SCAN": 5.79, "r²SCAN": 5.88}, "bulk_modulus_GPa": {"HSE06": 404, "DD-r²SCAN": 411, "r²SCAN": 390}, "elastic_constants_in_HSE06_GPa": {"C11": 841, "C12": 186, "C44": 482}, "band_gap_eV": {"HSE06": 5.8, "DD-r²SCAN": 6.7, "r²SCAN": 5.0}, "gap_under_pressure_meV_per_GPa": {"HSE06": 3.3, "DD-r²SCAN": 3.8, "r²SCAN": 3.3, "G₀W₀": 5.0}, "dipole_to_add_per_unit_charge_for_the_conduction_band_in_HSE06_eV": [1.3, 1.3, 1.3, 0.0, 0.0, 0.0]}, "states": [{"charge": 0, "net_spin_μB": 0, "structure_in_HSE06": {"point_group_within_0.04_Å": "3m", "in_words": "One C has 3 B at 1.55 Å, and lies 0.27 Å from a site of N, which in the perfect crystal has 4 neighbours at a mean 1.56 Å. One Be has 3 N at 1.58 Å, and lies 0.27 Å from a site of B, which in the perfect crystal has 4 neighbours at a mean 1.56 Å.", "nearest_atoms_Å": ["C -0.61 0.61 0.61", "Be 0.61 -0.61 -0.61", "B -1.36 1.36 -0.51", "B -1.36 -0.51 1.36", "B 0.51 1.36 1.36", "N 1.39 -1.39 0.52", "N -0.52 -1.39 -1.39", "N 1.39 0.52 -1.39"]}, "Bader_charges_and_volumes_in_HSE06": "C -1.74 e and 10.7 Å³; Be +1.69 e and 1.4 Å³; the perfect host's B +2.24 e and 1.5 Å³; the perfect host's N -2.24 e and 10.1 Å³", "elastic_dipole_eV": {"HSE06": [12.4, 12.4, 12.4, -3.0, 3.0, 3.0], "DD-r²SCAN": [12.8, 12.8, 12.8, -2.9, 2.9, 2.9], "r²SCAN": [11.9, 11.9, 11.9, -3.0, 3.0, 3.0]}, "relaxation_volume_Å3": {"HSE06": 4.9, "DD-r²SCAN": 5.0, "r²SCAN": 4.9}, "slopes_of_the_formation_energy": {"meV_per_%_of_biaxial_strain": {"(0 0 1), (0 1 0), (1 0 0)": {"HSE06": -194, "DD-r²SCAN": -201, "r²SCAN": -188}}, "meV_per_%_of_strain_under_uniaxial_stress": {"[1 1 0], [0 1 -1], [1 0 1]": {"HSE06": -127, "DD-r²SCAN": -130, "r²SCAN": -125}, "[1 -1 0], [1 0 -1], [0 1 1]": {"HSE06": -68, "DD-r²SCAN": -73, "r²SCAN": -64}}}}, {"charge": -1, "net_spin_μB": 1, "structure_in_HSE06": {"point_group_within_0.04_Å": "3m", "in_words": "One C has 3 B at 1.54 Å and 1 Be at 1.81 Å, and lies 0.16 Å from a site of N, which in the perfect crystal has 4 neighbours at a mean 1.56 Å. One Be has 3 N at 1.62 Å and 1 C at 1.81 Å, and lies on a site of B, which in the perfect crystal has 4 neighbours at a mean 1.56 Å. The largest moments, in μB, are 0.48 on C.", "nearest_atoms_Å": ["C -0.52 0.52 0.52", "Be 0.52 -0.52 -0.52", "B -1.34 1.34 -0.50", "B -1.34 -0.50 1.34", "B 0.50 1.34 1.34", "N 1.42 -1.42 0.49", "N -0.49 -1.42 -1.42", "N 1.42 0.49 -1.42"]}, "Bader_charges_and_volumes_in_HSE06": "C -2.17 e and 11.1 Å³; Be +1.68 e and 1.4 Å³", "elastic_dipole_eV": {"HSE06": [12.0, 12.0, 12.0, -2.2, 2.2, 2.2], "DD-r²SCAN": [12.4, 12.4, 12.4, -2.2, 2.2, 2.2], "r²SCAN": [11.7, 11.7, 11.7, -2.1, 2.1, 2.1]}, "relaxation_volume_Å3": {"HSE06": 4.8, "DD-r²SCAN": 4.8, "r²SCAN": 4.8}, "relaxation_volume_with_the_Fermi_level_at_the_conduction_band_Å3": {"HSE06": 4.2, "DD-r²SCAN": 4.2, "r²SCAN": 4.3}, "slopes_of_the_formation_energy": {"meV_per_%_of_biaxial_strain": {"(0 0 1), (0 1 0), (1 0 0)": {"HSE06": -187, "DD-r²SCAN": -194, "r²SCAN": -185}}, "meV_per_%_of_strain_under_uniaxial_stress": {"[1 1 0], [0 1 -1], [1 0 1]": {"HSE06": -117, "DD-r²SCAN": -120, "r²SCAN": -114}, "[1 -1 0], [1 0 -1], [0 1 1]": {"HSE06": -73, "DD-r²SCAN": -76, "r²SCAN": -72}}}}, {"charge": -2, "net_spin_μB": 0, "structure_in_HSE06": {"point_group_within_0.04_Å": "3m", "in_words": "One Be has 1 C at 1.64 Å and 3 N at 1.66 Å, and lies on a site of B, which in the perfect crystal has 4 neighbours at a mean 1.56 Å. One C has 3 B at 1.51 Å and 1 Be at 1.64 Å, and lies on a site of N, which in the perfect crystal has 4 neighbours at a mean 1.56 Å.", "nearest_atoms_Å": ["Be -0.47 0.47 -0.47", "C 0.47 -0.47 0.47", "B -0.45 -1.32 1.32", "B 1.32 0.45 1.32", "B 1.32 -1.32 -0.45", "N -1.43 -0.48 -1.43", "N 0.48 1.43 -1.43", "N -1.43 1.43 0.48"]}, "Bader_charges_and_volumes_in_HSE06": "Be +1.67 e and 1.3 Å³; C -2.69 e and 11.6 Å³", "elastic_dipole_eV": {"HSE06": [13.5, 13.5, 13.5, 0.0, 0.0, 0.0], "DD-r²SCAN": [14.0, 14.0, 14.0, 0.0, 0.0, 0.0], "r²SCAN": [13.3, 13.3, 13.3, 0.0, 0.0, 0.0]}, "relaxation_volume_Å3": {"HSE06": 5.4, "DD-r²SCAN": 5.5, "r²SCAN": 5.5}, "relaxation_volume_with_the_Fermi_level_at_the_conduction_band_Å3": {"HSE06": 4.3, "DD-r²SCAN": 4.2, "r²SCAN": 4.4}, "slopes_of_the_formation_energy": {"meV_per_%_of_biaxial_strain": {"(0 0 1), (0 1 0), (1 0 0)": {"HSE06": -211, "DD-r²SCAN": -219, "r²SCAN": -210}}, "meV_per_%_of_strain_under_uniaxial_stress": {"[1 1 0], [1 -1 0], [1 0 -1], [0 1 1], [0 1 -1], [1 0 1]": {"HSE06": -107, "DD-r²SCAN": -111, "r²SCAN": -105}}}}], "levels": [{"transition": "(0/-1)", "above_the_valence_band_eV": {"HSE06": 1.43, "DD-r²SCAN": 1.66, "r²SCAN": 0.9}, "growth_of_its_distance_from_the_valence_band_meV_per_GPa": {"HSE06": -1, "DD-r²SCAN": -1, "r²SCAN": 0}, "growth_of_its_distance_from_the_conduction_band_meV_per_GPa": {"HSE06": 4, "DD-r²SCAN": 5, "r²SCAN": 4}}, {"transition": "(-1/-2)", "above_the_valence_band_eV": {"HSE06": 3.28, "DD-r²SCAN": 3.73, "r²SCAN": 2.72}, "growth_of_its_distance_from_the_valence_band_meV_per_GPa": {"HSE06": 4, "DD-r²SCAN": 4, "r²SCAN": 4}, "growth_of_its_distance_from_the_conduction_band_meV_per_GPa": {"HSE06": 0, "DD-r²SCAN": 0, "r²SCAN": -1}}], "agreement_of_the_methods": "Each of the defect's volumes and slopes has 3 methods. Of the 15 that aren't close to zero, they agree on every sign, and their range is a median 5% of the largest size.", "series_in_HSE06": {"hydrostatic_pressure": {"volume_change_%": [-1.5, 0.0, 1.5], "pressure_GPa": [6.24, 0.0, -5.89], "band_gap_eV": [5.824, 5.805, 5.784], "charge_0": {"change_in_formation_energy_meV": [187, 0, -187], "mean_distance_from_C_to_its_3_nearest_B_Å": [1.542, 1.548, 1.555], "mean_distance_from_Be_to_its_3_nearest_N_Å": [1.57, 1.578, 1.586]}, "charge_-1": {"change_in_formation_energy_meV": [181, 0, -181], "mean_distance_from_C_to_its_3_nearest_B_Å": [1.535, 1.541, 1.548], "mean_distance_from_Be_to_its_3_nearest_N_Å": [1.611, 1.62, 1.629]}, "charge_-2": {"change_in_formation_energy_meV": [204, 0, -205], "mean_distance_from_Be_to_its_1_nearest_C_Å": [1.632, 1.641, 1.65], "mean_distance_from_C_to_its_3_nearest_B_Å": [1.507, 1.513, 1.519]}, "(0/-1)_above_the_valence_band_eV": [1.426, 1.432, 1.437], "(-1/-2)_above_the_valence_band_eV": [3.301, 3.278, 3.254]}, "biaxial_strain_on_(0 0 1)_unless_another_is_named": {"strain_%": [-2.0, -1.0, 0.0, 1.0, 2.0], "stress_GPa": [-20.32, -9.8, 0.0, 9.12, 17.6], "volume_change_per_unit_strain": 1.56, "band_gap_eV": [5.566, 5.687, 5.805, 5.522, 5.257], "rise_of_the_valence_top_beyond_its_mean_slope_meV": [110, 52, 0, 95, 186], "what_spin–orbit_coupling_would_add_to_that_rise_meV": [-1, -1, 0, -8, -7], "charge_0": {"change_in_formation_energy_meV": [331, 181, 0, -205, -428], "mean_distance_from_C_to_its_3_nearest_B_Å": [1.535, 1.542, 1.548, 1.555, 1.563], "mean_distance_from_Be_to_its_3_nearest_N_Å": [1.563, 1.57, 1.578, 1.586, 1.595]}, "charge_-1": {"change_in_formation_energy_meV": [243, 131, 0, -289, -581], "mean_distance_from_C_to_its_3_nearest_B_Å": [1.528, 1.534, 1.541, 1.548, 1.555], "mean_distance_from_Be_to_its_3_nearest_N_Å": [1.602, 1.611, 1.62, 1.629, 1.639]}, "charge_-2": {"change_in_formation_energy_meV": [200, 108, 0, -405, -805], "mean_distance_from_Be_to_its_1_nearest_C_Å": [1.623, 1.632, 1.641, 1.65, 1.659], "mean_distance_from_C_to_its_3_nearest_B_Å": [1.501, 1.507, 1.513, 1.519, 1.526]}, "(0/-1)_above_the_valence_band_eV": [1.343, 1.381, 1.432, 1.348, 1.278], "(-1/-2)_above_the_valence_band_eV": [3.235, 3.255, 3.278, 3.161, 3.055]}, "uniaxial_stress_along_[1 1 0]_unless_another_is_named": {"strain_%": [-1.0, 0.0, 1.0], "stress_GPa": [-9.84, 0.0, 9.25], "volume_change_per_unit_strain": 0.79, "band_gap_eV": [5.718, 5.805, 5.655], "rise_of_the_valence_top_beyond_its_mean_slope_meV": [53, 0, 47], "what_spin–orbit_coupling_would_add_to_that_rise_meV": [-7, 0, -7], "charge_0": {"direction": ["[1 -1 0]", null, "[1 1 0]"], "change_in_formation_energy_meV": [54, 0, -126], "mean_distance_from_C_to_its_3_nearest_B_Å": [1.547, 1.548, 1.554], "mean_distance_from_Be_to_its_3_nearest_N_Å": [1.576, 1.578, 1.584]}, "charge_-1": {"direction": ["[1 -1 0]", null, "[1 1 0]"], "change_in_formation_energy_meV": [14, 0, -164], "mean_distance_from_C_to_its_3_nearest_B_Å": [1.539, 1.541, 1.546], "mean_distance_from_Be_to_its_3_nearest_N_Å": [1.617, 1.62, 1.626]}, "charge_-2": {"direction": ["[1 -1 0]", null, "[1 1 0]"], "change_in_formation_energy_meV": [0, 0, -204], "mean_distance_from_Be_to_its_1_nearest_C_Å": [1.633, 1.641, 1.642], "mean_distance_from_C_to_its_3_nearest_B_Å": [1.511, 1.513, 1.518]}, "(0/-1)_above_the_valence_band_eV": [1.392, 1.432, 1.394], "(-1/-2)_above_the_valence_band_eV": [3.263, 3.278, 3.238]}}, "run_times": ["HSE06 relaxation and search for lower states of the perfect supercell, in the DFT code (256 atoms): 29 s on one H200.", "HSE06 relaxation and search for lower states, in the DFT code, 3 runs (256 atoms): 32 to 36 s each on one H100.", "HSE06 relaxations and searches for lower states under strain of the perfect supercell, in the DFT code (256 atoms): 44 s on one H100.", "HSE06 relaxations and searches for lower states under strain of the perfect supercell, in the DFT code, 3 runs (256 atoms): 42 to 103 s each on one H200.", "HSE06 relaxations and searches for lower states under strain, in the DFT code, 3 runs (256 atoms): 163 to 207 s each on one H100.", "DD-r²SCAN relaxation and search for lower states of the perfect supercell, in the DFT code (256 atoms): 29 s on one H200.", "DD-r²SCAN relaxation and search for lower states, in the DFT code, 3 runs (256 atoms): 33 to 61 s each on one H100.", "r²SCAN relaxation and search for lower states of the perfect supercell, in the DFT code (256 atoms): 100 s on 8 vCPUs (AMD EPYC).", "r²SCAN relaxation and search for lower states, in the DFT code, 3 runs (256 atoms): 174 to 308 s each on 8 vCPUs (AMD EPYC 9755)."]}